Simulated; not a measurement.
{"material": "amorphous Si₅₇Ta₃₃Al₁₀ oxynitride with 17% N", "family": "silicate, aluminate and oxynitride glasses", "design": {"Al": 10, "Mg": 0, "Sr": 0, "La": 0, "Y": 0, "Sc": 0, "Ta": 33, "Ti": 0, "nitrogen": 17}, "nominal_atomic_percent": {"Si": 19.33, "Ta": 11.19, "Al": 3.39, "O": 54.86, "N": 11.24}, "method": "One small cell of this glass, which a learned potential quenched from the melt. r²SCAN in the DFT code relaxed the atoms without spin, in a cell whose volume the potential had set, and HSE06 was run on the result. A gap lies between a cell's highest filled and lowest empty levels at Γ, so tail and defect states count. The formation energy is from the elements' crystals and O₂ and N₂ molecules, with no correction. The quench is many orders of magnitude faster than any real melt's, and the glass has no hydrogen or pores, so a deposited film may be denser or lighter. This composition may crystallise, unmix or lose nitrogen when it is really melted.", "check_against_measurements": "None of these values has been checked against measurements.", "atoms_in_the_cell": {"Al": 4, "N": 9, "O": 45, "Si": 15, "Ta": 9}, "shows_crystalline_order": false, "formation_energy_ev_per_atom": -2.577, "r2scan_gap_ev": 3.405, "hse06_gap_ev": 4.408, "relaxation": {"converged": true, "steps": 8, "energy_change_ev": -0.227, "largest_force_left_ev_per_angstrom": 0.041}, "structure_from_the_learned_potential": {"cubic_cell_side_angstrom": 10.646, "positions_angstrom": {"Al": [[8.867, 1.943, 7.259], [3.66, 3.316, 7.703], [0.241, 7.426, 10.614], [10.136, 2.73, 4.676]], "N": [[8.708, 3.835, 7.666], [5.877, 10.554, 8.495], [3.25, 8.866, 1.07], [9.342, 8.047, 9.709], [4.574, 9.89, 3.381], [7.312, 5.949, 9.028], [6.897, 5.179, 3.049], [4.948, 7.807, 8.829], [2.768, 3.743, 6.078]], "O": [[8.083, 5.478, 5.395], [5.44, 10.499, 5.838], [0.672, 3.392, 9.62], [6.85, 8.022, 4.186], [9.398, 6.5, 7.315], [3.423, 1.27, 5.039], [9.985, 6.146, 3.649], [1.182, 8.755, 9.935], [4.728, 1.904, 7.499], [10.559, 4.432, 5.702], [7.015, 9.645, 2.161], [0.408, 9.355, 7.439], [0.519, 2.332, 3.348], [2.965, 3.098, 3.292], [7.46, 8.363, 7.824], [8.365, 7.347, 1.89], [5.72, 2.349, 10.019], [2.394, 0.523, 2.532], [9.722, 5.298, 9.658], [0.358, 7.723, 1.704], [1.249, 5.076, 7.831], [3.86, 6.637, 0.157], [3.022, 9.431, 5.723], [3.008, 2.354, 9.194], [6.757, 8.899, 10.301], [2.442, 7.653, 7.899], [0.975, 0.763, 9.768], [4.441, 4.747, 8.364], [1.891, 2.483, 0.996], [3.319, 10.143, 9.136], [7.278, 1.532, 6.684], [5.173, 3.251, 4.703], [5.664, 4.769, 0.341], [4.363, 0.559, 0.753], [7.931, 3.572, 10.397], [2.708, 6.672, 2.724], [0.751, 8.548, 4.53], [1.311, 6.074, 10.259], [1.627, 6.396, 5.571], [6.489, 2.688, 1.866], [8.498, 2.958, 4.074], [10.1, 1.792, 6.079], [9.49, 10.211, 0.44], [9.225, 0.662, 8.467], [5.228, 7.536, 2.297]], "Si": [[5.931, 8.815, 3.068], [0.64, 4.963, 9.329], [9.133, 5.045, 6.535], [4.082, 10.437, 4.953], [1.889, 2.09, 2.567], [1.602, 2.196, 10.097], [3.564, 2.882, 4.791], [3.754, 7.362, 1.646], [3.632, 10.292, 1.921], [1.484, 4.882, 6.241], [5.927, 0.827, 7.041], [6.228, 8.923, 8.75], [6.45, 3.35, 0.388], [8.344, 4.546, 9.172], [8.429, 7.209, 8.484]], "Ta": [[5.324, 5.929, 9.465], [8.213, 8.878, 0.811], [10.348, 10.077, 9.251], [3.108, 8.354, 9.64], [6.765, 3.432, 3.598], [0.907, 7.123, 3.351], [4.544, 0.954, 9.536], [7.993, 6.51, 3.681], [1.604, 8.378, 6.374]]}}, "structure_relaxed_by_dft": {"cubic_cell_side_angstrom": 10.646, "positions_angstrom": {"Al": [[8.87, 1.949, 7.231], [3.675, 3.296, 7.702], [0.207, 7.474, 10.607], [10.129, 2.695, 4.678]], "N": [[8.749, 3.844, 7.646], [5.868, 10.536, 8.482], [3.227, 8.821, 1.071], [9.3, 8.068, 9.733], [4.532, 9.86, 3.386], [7.314, 5.935, 9.015], [6.893, 5.205, 3.008], [4.943, 7.758, 8.845], [2.785, 3.749, 6.076]], "O": [[8.144, 5.57, 5.399], [5.439, 10.525, 5.808], [0.741, 3.436, 9.63], [6.851, 8.011, 4.171], [9.423, 6.514, 7.353], [3.416, 1.284, 5.03], [9.991, 6.148, 3.591], [1.161, 8.789, 9.899], [4.729, 1.876, 7.523], [10.583, 4.449, 5.7], [6.964, 9.65, 2.159], [0.364, 9.358, 7.415], [0.498, 2.321, 3.34], [2.951, 3.087, 3.288], [7.452, 8.365, 7.828], [8.357, 7.407, 1.933], [5.732, 2.296, 10.074], [2.359, 0.499, 2.55], [9.745, 5.295, 9.688], [0.338, 7.799, 1.692], [1.271, 5.094, 7.826], [3.873, 6.581, 0.175], [3.005, 9.467, 5.749], [3.018, 2.316, 9.199], [6.73, 8.866, 10.316], [2.416, 7.672, 7.868], [0.958, 0.787, 9.764], [4.466, 4.713, 8.384], [1.896, 2.47, 1.01], [3.378, 10.038, 9.235], [7.263, 1.566, 6.679], [5.188, 3.226, 4.658], [5.733, 4.745, 0.344], [4.339, 0.536, 0.78], [7.958, 3.523, 10.336], [2.684, 6.638, 2.711], [0.75, 8.559, 4.502], [1.325, 6.169, 10.204], [1.625, 6.419, 5.557], [6.589, 2.68, 1.874], [8.476, 3.008, 4.146], [10.11, 1.765, 6.073], [9.459, 10.241, 0.428], [9.212, 0.668, 8.456], [5.226, 7.514, 2.291]], "Si": [[5.904, 8.796, 3.072], [0.657, 5.003, 9.321], [9.176, 5.073, 6.536], [4.067, 10.449, 4.953], [1.876, 2.067, 2.579], [1.614, 2.202, 10.108], [3.578, 2.89, 4.773], [3.746, 7.32, 1.664], [3.579, 10.253, 1.926], [1.505, 4.912, 6.232], [5.931, 0.82, 7.037], [6.207, 8.893, 8.751], [6.504, 3.327, 0.382], [8.379, 4.547, 9.154], [8.425, 7.222, 8.493]], "Ta": [[5.348, 5.905, 9.483], [8.176, 8.927, 0.83], [10.313, 10.098, 9.26], [3.066, 8.27, 9.665], [6.786, 3.459, 3.58], [0.89, 7.153, 3.32], [4.54, 0.924, 9.561], [8.002, 6.52, 3.677], [1.576, 8.411, 6.376]]}}, "run_times": ["a learned potential's quench at 7 K/ps in LAMMPS, 4 melts to a run, 4 runs (398 to 401 atoms): 3,116 to 3,904 s each on 4 vCPUs (AMD EPYC).", "a learned potential's quench of 6 small cells in LAMMPS (80 atoms): 336 s on 4 vCPUs (AMD EPYC).", "r²SCAN relaxation, 6 runs (80 to 82 atoms): 40 to 164 s each on 16 vCPUs (Intel Xeon).", "r²SCAN single point, 6 runs (80 to 82 atoms): 12 to 18 s each on 16 vCPUs (Intel Xeon).", "HSE06 single point, 6 runs (80 to 82 atoms): 20 to 60 s each on 16 vCPUs (Intel Xeon)."]}